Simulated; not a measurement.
{"reaction": "Cu(P(CH3)3)(acac) + H → Cu(P(CH2)(CH3)2)(acac) + H2", "what": "Abstraction in the gas: H takes H from C.", "abbreviations": {"acac": "acetylacetonate, C5H7O2"}, "about": "One reaction of two uncharged molecules in the gas. The first is a precursor for atomic layer or chemical vapour deposition, a fragment of one or the product of its earlier exchanges, and the other a co-reactant, etchant, by-product or radical that it may meet. Such reactions run where doses overlap, and are only analogues of those on a surface. The reaction was listed by rule, so the same pair may react faster in another way, and its molecules may never have been made. Each is taken as a monomer, though some, such as BH3 and many of Al's, dimerise. Formulas show which atoms are joined, and no multiple bonds.", "method": {"program": "PySCF 2.15.1, in Gaussian basis sets with density fitting. Elements beyond Kr have scalar-relativistic core potentials, and lighter ones no relativity.", "search": "The learned potential OrbMol-v2 searched each molecule's shapes, conformers and spins. It sought the path from random guesses with the bonds half made, and by drawing the free molecules together, and followed each saddle down on both sides. Isomers of one complex are taken to interconvert freely.", "structures": "The lowest few forms of each molecule and the lowest path's saddles were relaxed in ωB97X-D3(BJ), in def2-TZVP with def2-SVP on C and H. So were that path's intermediates, and the reactants' complex and the deepest one where the potential binds them by over 34 kJ/mol, in one whole spin. That functional also gave the harmonic vibrations (by finite differences), the dipoles, the Mayer bond orders and the Hirshfeld charges, whose free atoms are spherical, spin-restricted Hartree–Fock ones.", "energies": "Single points on those structures in def2-TZVPD, with no counterpoise correction. ωB97M-V is the main method, and each molecule has the spin that is lowest in it. Open shells are unrestricted, and so is a singlet saddle, pair's complex or molecule with a partly filled d shell, where ωB97X-D3(BJ) finds that lower. Those states were tested for stability only in that functional, from which the others start. The d⁰ molecules of Cr, Ru and Os were tested too, unless a doubt says otherwise, but are taken as open shells only where all four functionals prefer that by 8 kJ/mol or more, since exact exchange favours it. Other singlet molecules are restricted and untested. r²SCAN has no exact exchange, and usually puts barriers too low. Spin–orbit coupling is left out, but for the levels of free O, OH and halogen atoms, which are from separate first-order PBE0 runs in our DFT code.", "thermal_terms": "Ideal gases at 1 bar, of rigid rotors with unscaled harmonic vibrations, each in one conformer. The entropy of modes under about 100 cm⁻¹ is damped by Grimme's formula. All the methods share these terms.", "rates": "Transition-state theory from the free reactants over each saddle, with Eckart's tunnelling. That is in series with their meeting, as hard spheres 5 Å across, and with the products' parting, by detailed balance with such a meeting (or for a single product, with its falling apart at kT/h). They're forward rates, in the limit of high pressure, with any complex in a steady state. An error of 10 kJ/mol changes one eightfold at 300 °C. The shared entropies' error can be tenfold too, and isn't in the spread."}, "known_errors": ["Against measurements on small molecules, ωB97M-V missed three of our five marks. Its reaction enthalpies are off by 7 kJ/mol on average (8%) in 27 cases with no transition metal, which passed, and by 20 (24%) in 14 with one, which missed. Its 16 rates of abstraction are off threefold on average, which passed. Its 12 other rates are off twentyfold, and their changes between like cases by 106%, which missed. The worst are its only two of transition metals: Ti(NMe2)4 with NH3 is ten million times too slow, for no known reason, and Fe(CO)4 with H2, which changes spin, 20,000 times too fast. Its 20 activation energies are off by 7 kJ/mol (42%), which missed. In that order CCSD(T), which lacks that Ti case, is off by 6%, 16%, elevenfold, eightfold and 21%. Four more cases have no calculated rate. Nearly all the rates are of silanes and germanes, and none is of Mo, W, Ru, Rh or Ir, nor of an exchange between centres, a silylation, an addition to an oxo or a transfer of O.", "In 47 random cases with a rate, most of them small, a separate search from other random starts gave one over ten times higher in 1 (2%), by 300,000 times, and over ten times lower in 2.", "DFT refines only the potential's lowest saddle for a stage, unless that fails. "], "molecules": {"Cu(P(CH3)3)(acac)": {"spin": "singlet", "reacting_bonds": ["C–H 1.10 Å, order 0.94"], "charges_e": ["Cu +0.29", "C -0.17"], "dipole_D": 3.92, "symmetry_number": 1}, "H": {"spin": "doublet", "dipole_D": 0.0, "symmetry_number": 1}, "Cu(P(CH2)(CH3)2)(acac)": {"spin": "doublet", "charges_e": ["Cu +0.46"], "dipole_D": 2.29, "symmetry_number": 1}, "H2": {"spin": "singlet", "reacting_bonds": ["H–H 0.76 Å, order 1.00"], "dipole_D": 0.0, "symmetry_number": 2}}, "reaction_enthalpy_at_298_K_kJ_mol": {"ωB97M-V": -13.4, "PW6B95-D3(BJ)": -27.8, "PBE0-D3(BJ)": -16.6, "r²SCAN-D4": -41.1, "range": "27.7 kJ/mol, 112% of their mean size", "signs": "agree"}, "of_which_zero_point_kJ_mol": -7.2, "reaction_entropy_at_298_K_J_mol_K": 12.9, "ωB97M-V_reaction_free_energy_at_1_bar_kJ_mol": {"100 °C": -18.2, "200 °C": -19.5, "300 °C": -20.9, "400 °C": -22.2}, "paths": [{"whole_spin": "doublet", "tries": 224, "path": "The lowest found. A lower one may exist.", "stages": [{"saddle_between": "the reactants' complex and the products' complex, by descents on the potential, whose saddle is like this one", "imaginary_mode_cm-1": "1506i", "enthalpy_over_the_free_reactants_at_298_K_kJ_mol": {"ωB97M-V": 35.1, "PW6B95-D3(BJ)": 23.4, "PBE0-D3(BJ)": 19.6, "r²SCAN-D4": -1.0, "range": "36.1 kJ/mol, 183% of their mean size", "signs": "too near zero to tell"}, "of_which_zero_point_kJ_mol": -6.3, "entropy_at_298_K_J_mol_K": -89.9, "parting": ["C–H 1.37 Å, order 0.45"], "forming": ["H–H 0.95 Å, order 0.52"], "charge_on_the_first_reactants_atoms_e": 0.03, "spin_on_them": 0.6, "structure_Å": "Cu 0.00 0.00 0.00; C 4.24 -0.21 0.32; H 4.44 0.87 0.38; H 4.90 -0.74 1.01; H 4.45 -0.52 -0.71; C 2.77 -0.45 0.61; O 1.96 0.15 -0.17; C 2.42 -1.28 1.69; H 3.24 -1.72 2.26; C 1.11 -1.62 2.10; C 0.94 -2.54 3.29; H 0.38 -3.43 2.97; H 0.34 -2.03 4.06; H 1.90 -2.86 3.73; O 0.03 -1.22 1.57; C -3.27 0.03 -0.91; H -3.56 0.02 0.15; H -4.05 0.53 -1.51; H -3.18 -1.02 -1.24; P -1.66 0.85 -1.09; C -2.04 2.58 -0.69; H -2.28 2.66 0.38; H -1.15 3.20 -0.88; H -2.88 2.96 -1.29; C -1.42 0.89 -2.87; H -2.52 1.49 -3.42; H -1.39 -0.10 -3.35; H -0.59 1.53 -3.19; H -3.28 1.90 -3.82"}], "lowest_complexes_found": [{"what": "the reactants' complex", "enthalpy_over_the_free_reactants_at_298_K_kJ_mol": {"ωB97M-V": -96.4, "PW6B95-D3(BJ)": -97.4, "PBE0-D3(BJ)": -97.2, "r²SCAN-D4": -114.2, "range": "17.8 kJ/mol, 18% of their mean size", "signs": "agree"}, "entropy_at_298_K_J_mol_K": -101.8, "parting": ["C–H 1.10 Å, order 0.94"], "forming": ["H–H 2.78 Å, order 0.00"], "other_bonds_between_the_two": ["Cu–H 1.56 Å, order 0.82"], "charge_on_the_first_reactants_atoms_e": 0.21, "spin_on_them": 0.79}]}], "rates": {"°C": [100, 200, 300, 400], "log10_rate_constant_cm3_per_molecule_and_s": {"ωB97M-V": [-15.3, -14.4, -13.7, -13.2], "PW6B95-D3(BJ)": [-13.7, -13.1, -12.7, -12.3], "PBE0-D3(BJ)": [-13.2, -12.7, -12.3, -12.0], "r²SCAN-D4": [-10.8, -10.7, -10.6, -10.6], "range": [4.5, 3.7, 3.1, 2.6]}, "ωB97M-V_log10_chance_per_collision": [-6.7, -5.8, -5.2, -4.7], "ωB97M-V_limited_at_300_°C_by": "a saddle", "ωB97M-V_tunnelling_factor_at_the_highest_saddle": [5.0, 2.6, 1.9, 1.6]}, "run_times": ["search over shapes, conformers and spins, with the learned potential OrbMol-v2, 2 runs (27 to 28 atoms): 76 to 117 s each on 16 vCPUs (AMD EPYC).", "ωB97X-D3(BJ) relaxations and vibrations, and single points in four functionals, in PySCF, 2 runs (27 to 28 atoms): 3,054 to 5,138 s each on 16 vCPUs (AMD EPYC).", "ωB97X-D3(BJ) relaxations and vibrations, and single points in four functionals, in PySCF, 2 runs (1 to 2 atoms): 3 to 8 s each on 4 vCPUs (AMD EPYC).", "search over shapes, conformers and spins, with the learned potential OrbMol-v2 (2 atoms): 12 s on 4 vCPUs (Intel Xeon).", "search for a reaction's path, with the learned potential OrbMol-v2, 2 runs (29 atoms): 512 to 824 s each on 16 vCPUs (AMD EPYC, Intel Xeon).", "ωB97X-D3(BJ) saddle search and vibrations, and single points in four functionals, in PySCF (29 atoms): 4,637 s on 16 vCPUs (Intel Xeon).", "ωB97X-D3(BJ) relaxation of a complex, its vibrations, and single points in four functionals, in PySCF (29 atoms): 5,108 s on 16 vCPUs (AMD EPYC)."]}